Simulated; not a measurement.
{"material": "Pca2₁ Bi₂WO₆(010) on I4₁/a BaWO₄(001)", "family": "junctions of semiconductors and insulators", "design": {"substrate": "BaWO4", "film": "Bi2WO6", "fit": 1}, "method": "Our DFT code. r²SCAN+rVV10 with PAW at 480 eV and a dipole correction, on two stoichiometric slabs that meet at one interface, in vacuum. A metal's slab is about 12 Å thick, and another's about 18 to 22 Å, or less in the densest crystals. The learned potential PET-MAD, with D3, thins the strained film, relaxes each slab's far face, and searches the placings of a few stored endings. It moves a magnetic metal, and some other magnets, only as a whole, and those thin as a usual metal does. For up to three pairs of endings, DFT then relaxes up to 6 Å on each side of the interface, with the rest of the film rigid, and the same atoms of each slab alone. The values are those of the pair with the highest work of separation less the cost of its two cuts, which is the potential's less what the bare slabs gain in DFT. Band edges are the unstrained bulk crystals' in HSE06, plus spin–orbit shifts from r²SCAN in VASP where an element is as heavy as Cu (in a magnet, only with Se, Br, Te or I). They are lined up by the atoms' potentials in each slab's middle, and followed to the interface along any field there. Where a metal's carriers enter r²SCAN's own bands, they are read just behind the relaxed atoms. The crystals were relaxed once beforehand in VASP's r²SCAN+rVV10, and PET-MAD ranked their faces.", "check_against_measurements": {"summary": "The valence offsets were compared with published measurements on 103 pairs, whatever face was measured, and the conduction offsets on 40, many of them derived from measured gaps. They were 0.91 and 0.93 eV off (root mean square). Half of the valence offsets were within 0.38 eV, but 19 missed by over 1 eV, and the worst by 3.9 eV. Sorted afterwards, those with a face that is said to be made neutral by a partly filled plane, or with a warning of a field, did no better than predicting no change, and those with a gap of over 6 eV were about 1.2 eV off. The work and the dipole are unchecked. About a fifth of the library was added after this comparison: most of its magnets, ordered alloys and semimetals, every crystal of over 24 atoms, and those with Pr, Nd or a noble gas.", "properties": {"valence offset": {"bar": "missed, with a mean error in a change of 0.92 eV, against a bar of 0.35 and 1.76 for predicting no change", "least_change_taken_as_resolved": "0.95 eV"}, "conduction offset": {"bar": "missed, with a mean error in a change of 0.70 eV, against a bar of 0.35 and 1.42 for predicting no change", "least_change_taken_as_resolved": "0.95 eV"}}}, "known_limit": "Our DFT code often warns that a k-mesh, which is shifted off Γ, lacks the crystal's symmetry. For 107 bulk crystals with that warning, the HSE06 gaps were within 0.1 eV of VASP's. Its effect on the slabs is untested.", "no_result": "The band edges of bulk Bi₂WO₆ couldn't be calculated, so no DFT was run on the interface. The electrons did not reach self-consistency.", "run_times": ["r²SCAN+rVV10 potentials and edges of a bulk crystal in our DFT code, 2 runs (12 to 36 atoms): 6 to 12 s each on 16 vCPUs (AMD EPYC).", "HSE06 band edges of a bulk crystal in our DFT code (12 atoms): 25 s on 16 vCPUs (Intel Xeon).", "HSE06 band edges of a bulk crystal in our DFT code (36 atoms): 23 s on 60 vCPUs (AMD EPYC).", "structure search with the learned potential PET-MAD and D3 (108 atoms): 522 s on 16 vCPUs (AMD EPYC)."]}